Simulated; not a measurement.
{"material": "P6₃/mmc BN(0001) on C2/c ZnSiO₃(110)", "family": "junctions of semiconductors and insulators", "design": {"substrate": "ZnSiO3", "film": "BN", "fit": 1}, "method": "One abrupt interface between two stoichiometric slabs in vacuum, at 0 K, with the film strained to the substrate. Indices are on the axes of each space group's standard setting. Each crystal was relaxed beforehand in r²SCAN+rVV10 in VASP. The learned potential PET-MAD ranked its faces and endings, and with D3 chose the arrangement, and but for magnetic metals and some other magnets set the film's thinning and inner displacements and each slab's far face, which DFT holds as they are. r²SCAN+rVV10 in our DFT code (PAW, 480 eV, dipole correction) relaxed up to 6 Å on each side of the interface, and the same atoms of each slab alone, for up to three pairs of endings. The values are those of the pair with the highest work of separation less the cost of its two cuts, which is the potential's less what the bare slabs gain in DFT. Band edges are those of the unstrained bulk crystals in HSE06, plus any spin–orbit shift from r²SCAN in VASP, lined up by the atoms' potentials in each slab's middle, and followed to the interface along any field there.", "check_against_measurements": {"summary": "The valence offsets were compared with published measurements on 103 pairs, whatever face was measured, and the conduction offsets on 40, many of them derived from measured gaps. They were 0.91 and 0.93 eV off (root mean square). Half of the valence offsets were within 0.38 eV, but 19 missed by over 1 eV, and the worst by 3.9 eV. Sorted afterwards, those with a face that is said to be made neutral by a partly filled plane, or with a warning of a field, did no better than predicting no change, and those with a gap of over 6 eV were about 1.2 eV off. The work and the dipole are unchecked. About a fifth of the library was added after this comparison: most of its magnets, ordered alloys and semimetals, every crystal of over 24 atoms, and those with Pr, Nd or a noble gas.", "properties": {"valence offset": {"bar": "missed, with a mean error in a change of 0.92 eV, against a bar of 0.35 and 1.76 for predicting no change", "least_change_taken_as_resolved": "0.95 eV"}, "conduction offset": {"bar": "missed, with a mean error in a change of 0.70 eV, against a bar of 0.35 and 1.42 for predicting no change", "least_change_taken_as_resolved": "0.95 eV"}}}, "warnings": ["Nothing tests how far the two crystals would react in time, or whether this interface could be grown. Other faces, endings or oxygen contents can give very different values."], "caution": "Some of these results are doubtful; see the notes after them.", "substrate": {"formula": "ZnSiO3", "space_group": "C2/c", "lattice_lengths_A": [9.714, 9.108, 5.284], "face": "(110)", "cells_in_the_ending": 1, "outer_planes_before_relaxing": "O, ZnO at 0.5 Å, ZnSiO at 1.2 Å, O at 1.9 Å", "on_the_relaxed_bare_face": "each element's outermost atom lies at a depth of 0.0 Å for O, 0.6 Å for Zn and 1.0 Å for Si", "hse06_gap_eV": 5.55, "r2scan_rvv10_gap_without_spin_orbit_coupling_eV": 4.15, "spin_orbit_coupling_included": true, "bare_ionisation_energy_eV": 9.29, "bare_electron_affinity_eV": 3.74}, "film": {"formula": "BN", "space_group": "P6_3/mmc", "lattice_lengths_A": [2.502, 2.502, 6.471], "face": "(0001)", "cells_in_the_ending": 1, "outer_planes_before_relaxing": "BN, BN at 3.2 Å", "on_the_relaxed_bare_face": "each element's outermost atom lies at a depth of 0.0 Å for N and 0.1 Å for B", "note": "The lattice lengths are the unstrained crystal's, and the bare levels the strained film's.", "hse06_gap_eV": 5.52, "r2scan_rvv10_gap_without_spin_orbit_coupling_eV": 4.72, "spin_orbit_coupling_included": false, "bare_ionisation_energy_eV": 6.42, "bare_electron_affinity_eV": 0.9}, "fit": "13 cells of BN(0001) on 2 of ZnSiO₃(110), with [5-4-10] along [1-10], in 67.9 Å² and 276 atoms; the film is strained by +1.2% and −4.8% in the plane and −0.7% along its normal", "values": {"valence_offset_eV": 2.96, "conduction_offset_eV": 2.93, "work_of_separation_J_per_m2": 0.42, "shortest_distance_across_A": 1.56, "interface_dipole_eV": 0.09, "alignment": "staggered (type II), with the lower conduction edge in ZnSiO₃ and the higher valence edge in BN"}, "standard_errors": {}, "definitions": {"valence_offset_eV": "The film's valence edge less the substrate's.", "conduction_offset_eV": "The film's conduction edge less the substrate's.", "work_of_separation_J_per_m2": "The energy to part the interface into two relaxed slabs, with the film still strained.", "shortest_distance_across_A": "The shortest distance between an atom of the substrate and one of the film.", "interface_dipole_eV": "How far joining raises the film's levels against the substrate's, from where a common vacuum level puts them."}, "search": ["the learned potential PET-MAD, with D3's dispersion, relaxed 32 placings, and has a work of separation of 0.49 J/m² for this one", "ZnSiO₃ ends, before relaxing and in one cell of its face, in O, ZnO at 0.5 Å, ZnSiO at 1.2 Å, O at 1.9 Å", "BN ends, before relaxing and in one cell of its face, in BN, BN at 3.2 Å"], "other_endings": [], "bonding": "shortest distance across 1.56 Å (B–O, the film's atom first); contacts within 1.17 times their covalent radii and 0.7 Å of both atoms' shortest: B–O 1.5 per nm² at 1.56 Å, N–Zn 1.5 per nm² at 2.09 Å", "structure": {"cell_A": [[-1.743, 6.426, 0.0], [-10.567, 0.0, 0.0], [0.0, 0.0, 51.2]], "symbols": "O Zn O O Si Zn O O O Si Si O O O Zn Si O O Zn O O Zn O O Si Zn O O O Si Si O O O Zn Si O O Zn O O Zn O O Si Zn O O O Si Si O O O Zn Si O O Zn O O Zn O O Si Zn O O O Si Si O O O Zn Si O O Zn O O Zn O O Si Zn O O O Si Si O O O Zn Si O O Zn O O Zn O O Si Zn O O O Si Si O O O Zn Si O O Zn O B N B N B N B N B N B N B N B N B N B N B N B N B N B N B N B N B N B N B N B N B N B N B N B N B N B N B N B N B N B N B N B N B N B N B N B N B N B N B N B N B N B N B N B N B N B N B N B N B N B N B N B N B N B N B N B N B N B N B N B N B N B N B N B N B N B N B N B N B N B N B N B N B N B N B N B N B N B N", "substrate_atoms": 120, "positions_from_the_learned_potential_A": [[-4.95, 5.27, 6.58], [-3.86, 0.52, 7.23], [-4.87, 2.44, 7.09], [-2.0, 6.35, 8.01], [-4.85, 4.02, 7.56], [-0.99, 1.72, 8.26], [-3.57, 4.19, 8.58], [-2.75, 1.09, 8.79], [-6.23, 3.98, 8.56], [-2.2, 5.01, 8.87], [-3.2, 1.4, 10.31], [-4.73, 2.02, 10.29], [-2.31, 5.38, 10.44], [-2.07, 2.47, 10.83], [-3.91, 4.83, 11.28], [-5.84, 2.44, 11.44], [-3.17, 0.18, 11.39], [-5.47, 3.92, 11.95], [-6.55, 5.7, 12.15], [-0.5, 1.28, 12.57], [-2.93, 5.03, 13.07], [-2.16, 0.61, 13.49], [-3.25, 2.39, 13.7], [-5.57, 6.12, 14.16], [-2.94, 3.88, 14.23], [-4.81, 1.47, 14.34], [-1.47, 3.9, 14.94], [-1.08, 0.83, 15.26], [-4.11, 4.26, 15.3], [-5.58, 4.98, 15.32], [-1.39, 1.36, 16.75], [-2.86, 2.08, 16.77], [-5.89, 5.51, 16.81], [-5.5, 2.44, 17.13], [-2.16, 4.87, 17.73], [-4.03, 2.46, 17.84], [-1.4, 0.21, 17.91], [-3.72, 3.95, 18.37], [-4.81, 5.73, 18.58], [-4.04, 1.31, 19.0], [-6.47, 5.06, 19.5], [-0.42, 0.64, 19.92], [-1.51, 2.44, 20.16], [-3.8, 6.16, 20.66], [-1.14, 3.92, 20.65], [-3.06, 1.52, 20.75], [-4.93, 3.89, 21.3], [-4.6, 0.89, 21.65], [-2.25, 4.35, 21.81], [-3.78, 4.97, 21.75], [-4.84, 1.33, 23.18], [-0.91, 2.34, 23.44], [-4.2, 5.34, 23.28], [-3.59, 2.28, 23.61], [-5.95, 4.77, 23.76], [-2.22, 2.38, 24.51], [-5.02, 0.07, 24.15], [-2.12, 3.95, 25.0], [-3.12, 5.89, 24.88], [-2.11, 1.13, 25.49], [-10.23, 5.27, 6.58], [-9.14, 0.52, 7.23], [-10.16, 2.44, 7.09], [-7.29, 6.35, 8.01], [-10.14, 4.02, 7.56], [-6.28, 1.72, 8.26], [-8.86, 4.19, 8.58], [-8.03, 1.09, 8.79], [-11.51, 3.98, 8.56], [-7.48, 5.01, 8.87], [-8.48, 1.4, 10.31], [-10.01, 2.02, 10.29], [-7.59, 5.38, 10.44], [-7.35, 2.47, 10.83], [-9.19, 4.83, 11.28], [-11.12, 2.44, 11.44], [-8.46, 0.18, 11.39], [-10.75, 3.92, 11.95], [-11.83, 5.7, 12.15], [-5.78, 1.28, 12.57], [-8.22, 5.03, 13.07], [-7.45, 0.61, 13.49], [-8.53, 2.39, 13.7], [-10.86, 6.12, 14.16], [-8.22, 3.88, 14.23], [-10.09, 1.47, 14.34], [-6.75, 3.9, 14.94], [-6.37, 0.83, 15.26], [-9.4, 4.26, 15.3], [-10.86, 4.98, 15.32], [-6.68, 1.36, 16.75], [-8.14, 2.08, 16.77], [-11.17, 5.51, 16.81], [-10.78, 2.44, 17.13], [-7.45, 4.87, 17.73], [-9.32, 2.46, 17.84], [-6.68, 0.21, 17.91], [-9.01, 3.95, 18.37], [-10.09, 5.73, 18.58], [-9.32, 1.31, 19.0], [-11.76, 5.06, 19.5], [-5.71, 0.64, 19.92], [-6.8, 2.43, 20.17], [-9.08, 6.2, 20.74], [-6.43, 3.91, 20.65], [-8.37, 1.52, 20.77], [-10.21, 3.9, 21.31], [-9.97, 0.95, 21.64], [-7.53, 4.36, 21.82], [-9.07, 4.97, 21.81], [-10.17, 1.38, 23.18], [-6.22, 2.22, 23.29], [-9.51, 5.29, 23.35], [-8.87, 2.32, 23.49], [-11.3, 4.68, 23.82], [-7.48, 2.42, 24.32], [-10.27, 0.07, 24.11], [-7.27, 3.93, 24.86], [-8.38, 5.73, 24.94], [-7.46, 1.19, 25.36], [-3.56, 1.25, 44.62], [-4.33, 0.08, 44.61], [-4.33, 0.14, 41.31], [-3.56, 1.31, 41.31], [-3.57, 1.3, 38.01], [-4.34, 0.12, 38.01], [-4.34, 0.13, 34.8], [-3.57, 1.3, 34.8], [-3.59, 1.24, 31.65], [-4.37, 0.07, 31.45], [-3.4, 0.44, 28.27], [-2.6, 1.61, 28.43], [-5.58, 2.74, 44.62], [-6.35, 1.56, 44.61], [-6.36, 1.62, 41.31], [-5.59, 2.8, 41.31], [-5.6, 2.78, 38.01], [-6.37, 1.61, 38.01], [-6.37, 1.61, 34.8], [-5.6, 2.78, 34.8], [-5.61, 2.72, 31.3], [-6.37, 1.56, 31.02], [-5.44, 1.92, 27.91], [-4.66, 3.08, 28.25], [-5.44, 5.21, 44.62], [-6.21, 4.03, 44.61], [-6.22, 4.09, 41.31], [-5.45, 5.27, 41.31], [-5.46, 5.25, 38.01], [-6.23, 4.08, 38.01], [-6.22, 4.08, 34.8], [-5.45, 5.26, 34.8], [-5.48, 5.19, 31.5], [-6.24, 4.03, 31.23], [-5.28, 4.39, 28.14], [-4.5, 5.56, 28.34], [-7.75, 1.75, 44.62], [-8.52, 0.57, 44.61], [-8.53, 0.63, 41.31], [-7.76, 1.81, 41.31], [-7.77, 1.79, 38.01], [-8.54, 0.62, 38.01], [-8.54, 0.62, 34.8], [-7.77, 1.8, 34.8], [-7.78, 1.74, 30.85], [-8.58, 0.56, 30.88], [-7.55, 1.01, 26.88], [-6.78, 2.11, 27.53], [-7.61, 4.22, 44.62], [-8.38, 3.05, 44.61], [-8.39, 3.11, 41.31], [-7.62, 4.28, 41.31], [-7.63, 4.26, 38.01], [-8.4, 3.09, 38.01], [-8.39, 3.09, 34.8], [-7.63, 4.27, 34.8], [-7.63, 4.21, 30.93], [-8.42, 3.04, 30.8], [-7.41, 3.4, 27.51], [-6.66, 4.58, 27.79], [-5.73, 0.26, 44.62], [-8.24, 5.52, 44.61], [-8.25, 5.58, 41.31], [-5.73, 0.32, 41.31], [-5.74, 0.31, 38.01], [-8.25, 5.56, 38.01], [-8.25, 5.56, 34.8], [-5.74, 0.31, 34.8], [-5.74, 0.26, 31.09], [-8.26, 5.52, 30.85], [-7.27, 5.87, 27.6], [-4.8, 0.61, 27.96], [-9.78, 3.23, 44.62], [-10.55, 2.06, 44.61], [-10.56, 2.12, 41.31], [-9.79, 3.29, 41.31], [-9.8, 3.28, 38.01], [-10.57, 2.1, 38.01], [-10.56, 2.1, 34.8], [-9.8, 3.28, 34.8], [-9.82, 3.21, 31.01], [-10.59, 2.05, 31.27], [-9.62, 2.4, 27.49], [-8.83, 3.58, 27.35], [-9.64, 5.7, 44.62], [-10.41, 4.53, 44.61], [-10.42, 4.59, 41.31], [-9.65, 5.76, 41.31], [-9.65, 5.75, 38.01], [-10.42, 4.57, 38.01], [-10.42, 4.58, 34.8], [-9.65, 5.75, 34.8], [-9.68, 5.69, 30.89], [-10.46, 4.51, 31.05], [-9.46, 4.88, 27.34], [-8.62, 6.02, 27.05], [-1.39, 2.24, 44.62], [-2.15, 1.07, 44.61], [-2.16, 1.13, 41.31], [-1.39, 2.3, 41.31], [-1.4, 2.29, 38.01], [-2.17, 1.11, 38.01], [-2.17, 1.12, 34.8], [-1.4, 2.29, 34.8], [-1.4, 2.23, 31.59], [-2.18, 1.06, 31.78], [-1.2, 1.44, 28.13], [-11.0, 2.61, 27.86], [-11.81, 4.71, 44.62], [-2.01, 3.54, 44.61], [-2.02, 3.6, 41.31], [-11.82, 4.77, 41.31], [-11.83, 4.76, 38.01], [-2.03, 3.58, 38.01], [-2.03, 3.59, 34.8], [-11.82, 4.76, 34.8], [-11.83, 4.7, 31.41], [-2.02, 3.54, 31.69], [-11.62, 3.91, 27.94], [-10.86, 5.08, 27.61], [-9.93, 0.76, 44.62], [-1.87, 6.01, 44.61], [-1.88, 6.07, 41.31], [-9.93, 0.82, 41.31], [-9.94, 0.8, 38.01], [-1.88, 6.06, 38.01], [-1.88, 6.06, 34.8], [-9.94, 0.81, 34.8], [-9.96, 0.74, 31.2], [-1.89, 6.01, 31.51], [-11.47, 6.4, 27.68], [-9.01, 1.12, 27.32], [-3.41, 3.72, 44.62], [-4.18, 2.55, 44.61], [-4.19, 2.61, 41.31], [-3.42, 3.78, 41.31], [-3.43, 3.77, 38.01], [-4.2, 2.6, 38.01], [-4.2, 2.6, 34.8], [-3.43, 3.77, 34.8], [-3.45, 3.71, 31.73], [-4.23, 2.54, 31.65], [-3.24, 2.92, 28.37], [-2.43, 4.1, 28.31], [-3.27, 6.2, 44.62], [-4.04, 5.02, 44.61], [-4.05, 5.08, 41.31], [-3.28, 6.26, 41.31], [-3.29, 6.24, 38.01], [-4.05, 5.07, 38.01], [-4.05, 5.07, 34.8], [-3.28, 6.24, 34.8], [-3.29, 6.18, 31.71], [-4.08, 5.01, 31.76], [-3.07, 5.4, 28.29], [-0.54, 0.14, 28.1]], "relaxed_positions_A": [[-4.95, 5.27, 6.58], [-3.86, 0.52, 7.23], [-4.87, 2.44, 7.09], [-2.0, 6.35, 8.01], [-4.85, 4.02, 7.56], [-0.99, 1.72, 8.26], [-3.57, 4.19, 8.58], [-2.75, 1.09, 8.79], [-6.23, 3.98, 8.56], [-2.2, 5.01, 8.87], [-3.2, 1.4, 10.31], [-4.73, 2.02, 10.29], [-2.31, 5.38, 10.44], [-2.07, 2.47, 10.83], [-3.91, 4.83, 11.28], [-5.84, 2.44, 11.44], [-3.17, 0.18, 11.39], [-5.47, 3.92, 11.95], [-6.55, 5.7, 12.15], [-0.5, 1.28, 12.57], [-2.93, 5.03, 13.07], [-2.16, 0.61, 13.49], [-3.25, 2.39, 13.7], [-5.57, 6.12, 14.16], [-2.94, 3.88, 14.23], [-4.81, 1.47, 14.34], [-1.47, 3.9, 14.94], [-1.08, 0.83, 15.26], [-4.11, 4.26, 15.3], [-5.58, 4.98, 15.32], [-1.39, 1.36, 16.75], [-2.86, 2.08, 16.77], [-5.89, 5.51, 16.81], [-5.5, 2.44, 17.13], [-2.16, 4.87, 17.73], [-4.03, 2.46, 17.84], [-1.4, 0.21, 17.91], [-3.72, 3.95, 18.37], [-4.81, 5.73, 18.58], [-4.04, 1.31, 19.0], [-6.47, 5.06, 19.5], [-0.42, 0.64, 19.92], [-1.51, 2.43, 20.12], [-3.81, 6.15, 20.62], [-1.16, 3.91, 20.65], [-3.05, 1.52, 20.76], [-4.97, 3.91, 21.32], [-4.6, 0.91, 21.64], [-2.3, 4.32, 21.76], [-3.8, 4.98, 21.75], [-4.92, 1.36, 23.16], [-1.06, 2.26, 23.31], [-4.19, 5.41, 23.26], [-3.75, 2.39, 23.63], [-5.88, 4.83, 23.85], [-2.3, 2.4, 24.44], [-5.03, 0.09, 24.14], [-2.11, 3.97, 24.93], [-3.13, 5.94, 24.92], [-2.2, 1.16, 25.44], [-10.23, 5.27, 6.58], [-9.14, 0.52, 7.23], [-10.16, 2.44, 7.09], [-7.29, 6.35, 8.01], [-10.14, 4.02, 7.56], [-6.28, 1.72, 8.26], [-8.86, 4.19, 8.58], [-8.03, 1.09, 8.79], [-11.51, 3.98, 8.56], [-7.48, 5.01, 8.87], [-8.48, 1.4, 10.31], [-10.01, 2.02, 10.29], [-7.59, 5.38, 10.44], [-7.35, 2.47, 10.83], [-9.19, 4.83, 11.28], [-11.12, 2.44, 11.44], [-8.46, 0.18, 11.39], [-10.75, 3.92, 11.95], [-11.83, 5.7, 12.15], [-5.78, 1.28, 12.57], [-8.22, 5.03, 13.07], [-7.45, 0.61, 13.49], [-8.53, 2.39, 13.7], [-10.86, 6.12, 14.16], [-8.22, 3.88, 14.23], [-10.09, 1.47, 14.34], [-6.75, 3.9, 14.94], [-6.37, 0.83, 15.26], [-9.4, 4.26, 15.3], [-10.86, 4.98, 15.32], [-6.68, 1.36, 16.75], [-8.14, 2.08, 16.77], [-11.17, 5.51, 16.81], [-10.78, 2.44, 17.13], [-7.45, 4.87, 17.73], [-9.32, 2.46, 17.84], [-6.68, 0.21, 17.91], [-9.01, 3.95, 18.37], [-10.09, 5.73, 18.58], [-9.32, 1.31, 19.0], [-11.76, 5.06, 19.5], [-5.71, 0.64, 19.92], [-6.8, 2.43, 20.12], [-9.09, 6.18, 20.72], [-6.46, 3.91, 20.65], [-8.35, 1.52, 20.79], [-10.24, 3.91, 21.32], [-9.95, 0.96, 21.64], [-7.59, 4.33, 21.78], [-9.1, 4.97, 21.81], [-10.23, 1.41, 23.17], [-6.38, 2.11, 23.15], [-9.5, 5.32, 23.35], [-9.0, 2.42, 23.56], [-11.24, 4.77, 23.96], [-7.54, 2.42, 24.28], [-10.29, 0.11, 24.13], [-7.22, 3.92, 24.79], [-8.36, 5.76, 24.98], [-7.5, 1.2, 25.32], [-3.6, 1.24, 44.54], [-4.37, 0.07, 44.54], [-4.37, 0.13, 41.23], [-3.6, 1.3, 41.23], [-3.61, 1.28, 37.94], [-4.38, 0.11, 37.94], [-4.38, 0.11, 34.72], [-3.61, 1.29, 34.72], [-3.59, 1.16, 31.62], [-4.37, -0.0, 31.41], [-3.42, 0.46, 28.26], [-2.62, 1.63, 28.42], [-5.63, 2.72, 44.54], [-6.39, 1.55, 44.54], [-6.4, 1.61, 41.23], [-5.63, 2.78, 41.23], [-5.64, 2.77, 37.94], [-6.41, 1.59, 37.94], [-6.41, 1.6, 34.72], [-5.64, 2.77, 34.72], [-5.61, 2.65, 31.26], [-6.36, 1.49, 30.96], [-5.46, 1.95, 27.9], [-4.68, 3.1, 28.24], [-5.48, 5.19, 44.54], [-6.25, 4.02, 44.54], [-6.26, 4.08, 41.23], [-5.49, 5.25, 41.23], [-5.5, 5.24, 37.94], [-6.27, 4.06, 37.94], [-6.26, 4.07, 34.72], [-5.5, 5.24, 34.72], [-5.48, 5.12, 31.46], [-6.24, 3.95, 31.18], [-5.3, 4.41, 28.15], [-4.52, 5.58, 28.33], [-7.8, 1.73, 44.54], [-8.56, 0.56, 44.54], [-8.57, 0.62, 41.23], [-7.8, 1.79, 41.23], [-7.81, 1.78, 37.94], [-8.58, 0.6, 37.94], [-8.58, 0.61, 34.72], [-7.81, 1.78, 34.72], [-7.78, 1.66, 30.79], [-8.57, 0.49, 30.81], [-7.58, 1.04, 26.88], [-6.8, 2.14, 27.5], [-7.65, 4.2, 44.54], [-8.42, 3.03, 44.54], [-8.43, 3.09, 41.23], [-7.66, 4.27, 41.23], [-7.67, 4.25, 37.94], [-8.44, 3.08, 37.94], [-8.43, 3.08, 34.72], [-7.67, 4.25, 34.72], [-7.62, 4.14, 30.87], [-8.41, 2.97, 30.73], [-7.43, 3.42, 27.5], [-6.68, 4.6, 27.79], [-5.77, 0.25, 44.54], [-8.28, 5.5, 44.54], [-8.29, 5.56, 41.23], [-5.77, 0.31, 41.23], [-5.78, 0.3, 37.94], [-8.29, 5.55, 37.94], [-8.29, 5.55, 34.72], [-5.78, 0.3, 34.72], [-5.74, 0.18, 31.04], [-8.25, 5.44, 30.77], [-7.29, 5.9, 27.61], [-4.82, 0.63, 27.96], [-9.82, 3.22, 44.54], [-10.59, 2.04, 44.54], [-10.6, 2.1, 41.23], [-9.83, 3.28, 41.23], [-9.84, 3.26, 37.94], [-10.61, 2.09, 37.94], [-10.61, 2.09, 34.72], [-9.84, 3.26, 34.72], [-9.82, 3.14, 30.95], [-10.58, 1.97, 31.23], [-9.64, 2.42, 27.47], [-8.86, 3.6, 27.29], [-9.68, 5.69, 44.54], [-10.45, 4.51, 44.54], [-10.46, 4.57, 41.23], [-9.69, 5.75, 41.23], [-9.7, 5.73, 37.94], [-10.46, 4.56, 37.94], [-10.46, 4.56, 34.72], [-9.69, 5.74, 34.72], [-9.67, 5.61, 30.82], [-10.45, 4.44, 30.99], [-9.48, 4.9, 27.31], [-8.64, 6.05, 27.03], [-1.43, 2.23, 44.54], [-2.2, 1.05, 44.54], [-2.2, 1.11, 41.23], [-1.43, 2.29, 41.23], [-1.44, 2.27, 37.94], [-2.21, 1.1, 37.94], [-2.21, 1.1, 34.72], [-1.44, 2.28, 34.72], [-1.39, 2.16, 31.56], [-2.17, 0.99, 31.73], [-1.22, 1.46, 28.13], [-11.02, 2.62, 27.85], [-11.85, 4.7, 44.54], [-2.05, 3.53, 44.54], [-2.06, 3.59, 41.23], [-11.86, 4.76, 41.23], [-11.87, 4.74, 37.94], [-2.07, 3.57, 37.94], [-2.07, 3.57, 34.72], [-11.86, 4.75, 34.72], [-11.83, 4.63, 31.37], [-2.02, 3.46, 31.64], [-11.63, 3.93, 27.92], [-10.88, 5.09, 27.56], [-9.97, 0.74, 44.54], [-1.91, 6.0, 44.54], [-1.92, 6.06, 41.23], [-9.97, 0.81, 41.23], [-9.98, 0.79, 37.94], [-1.92, 6.04, 37.94], [-1.92, 6.05, 34.72], [-9.98, 0.79, 34.72], [-9.95, 0.67, 31.15], [-1.88, 5.94, 31.46], [-11.5, 6.42, 27.65], [-9.03, 1.14, 27.3], [-3.45, 3.71, 44.54], [-4.22, 2.54, 44.54], [-4.23, 2.6, 41.23], [-3.46, 3.77, 41.23], [-3.47, 3.76, 37.94], [-4.24, 2.58, 37.94], [-4.24, 2.59, 34.72], [-3.47, 3.76, 34.72], [-3.44, 3.64, 31.69], [-4.23, 2.46, 31.61], [-3.25, 2.93, 28.36], [-2.45, 4.11, 28.29], [-3.31, 6.18, 44.54], [-4.08, 5.01, 44.54], [-4.09, 5.07, 41.23], [-3.32, 6.24, 41.23], [-3.33, 6.23, 37.94], [-4.1, 5.05, 37.94], [-4.09, 5.06, 34.72], [-3.32, 6.23, 34.72], [-3.28, 6.11, 31.67], [-4.08, 4.94, 31.71], [-3.09, 5.42, 28.28], [-0.57, 0.16, 28.06]], "largest_force_eV_per_A": 0.076}, "notes_on_the_results": {"warnings": ["The joined cell has rearranged, moving an atom of B in BN by 1.8 Å, and another search could end elsewhere.", "Alone, the slab of BN has rearranged, moving an atom of N by 1.5 Å, much as in the joined cell. Its bare levels are that slab's, and the work is measured against it."]}, "run_times": ["structure search with the learned potential PET-MAD and D3 (276 atoms): 1,069 s on 16 vCPUs (Intel Xeon).", "r²SCAN+rVV10 potentials and edges of a bulk crystal in our DFT code, 2 runs (4 to 20 atoms): 3 to 7 s each on 16 vCPUs (AMD EPYC).", "HSE06 band edges of a bulk crystal in our DFT code, 2 runs (4 to 20 atoms): 4 to 13 s each on 16 vCPUs (AMD EPYC).", "r²SCAN+rVV10 relaxation of a slab in our DFT code, 3 runs (120 to 276 atoms): 102 to 1,994 s each on 16 vCPUs (AMD EPYC, Intel Xeon).", "r²SCAN+rVV10 single point of a slab in our DFT code, 3 runs (120 to 276 atoms): 39 to 325 s each on 16 vCPUs (AMD EPYC, Intel Xeon)."]}